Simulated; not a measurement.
{"formula": "Ra3Re2O9", "space_group": "R-3m", "property": "plasma frequency and Fermi velocity", "method": {"name": "r²SCAN", "program": "The DFT code and BoltzTraP2 26.3.1", "known_error": "In our tests on 28 metals, its plasma frequencies missed the measured ones by 13% in the median and were mostly too high, most of all in the magnets Fe and FeSn, at 1.7 and 2.6 times the measured."}, "notes": ["BoltzTraP2 interpolated the bands from 299 irreducible k-points. The sums over the Fermi surface are at 300 K, without spin–orbit coupling. The plasma frequency is Drude's, unscreened. All electrons are taken to have one mean free path λ, which isn't calculated. Correlations that make electrons heavier are left out.", "These are the figures of the magnetic order that is given, and can change much with that order.", "The remaining notes are on the crystal's structure and ground state.", "Nearly all the compounds of Ra from which the hull is built are copies of like elements' compounds, so a missing competing phase is likelier than usual.", "Without a U, r²SCAN can turn an insulating oxide or halide with moments into a metal.", "The magnetic orders were compared without spin–orbit coupling, which is strong on Re, and can change which is lowest.", "r²SCAN can give a metal moments that are too large, or that the real one lacks, and can choose the wrong order."], "caution": "Some of these results are doubtful; see the notes after them.", "structure": {"cell": {"a": 5.819, "c": 21.243}, "sites": [["Ra", "3a", 0, 0, 0], ["Ra", "6c", 0, 0, 0.2119], ["Re", "6c", 0, 0, 0.3904], ["O", "9e", 0.5, 0, 0], ["O", "18h", 0.1545, 0.8455, 0.5645]], "relaxed_in": "r²SCAN", "starting_structure": "a guess, made by putting other elements into another crystal's structure, with its cell estimated from like compounds, by learned potentials and a fit to DFT's volumes"}, "values": {"plasma_frequency_eV": 1.48, "rms_fermi_velocity_1e5_m_per_s": 2.37, "resistivity_times_mean_free_path_1e-16_ohm_m2": 54.5, "lowest_plasma_frequency_eV": 0.72, "highest_plasma_frequency_eV": 1.74, "resistivity_times_mean_free_path_along_best_axis_1e-16_ohm_m2": 40.1, "resistivity_times_mean_free_path_along_worst_axis_1e-16_ohm_m2": 192, "spin_polarisation_of_current_percent": 97}, "ground_state": {"method": "r²SCAN", "program": "dft", "energy_above_hull_meV_per_atom": 0, "magnetic_order": "ferromagnetic", "kind_of_order_is_decided_in_this_method": false}, "notes_on_the_results": {"notes": ["The plasma frequency is 1.74 eV in the ab plane and 0.72 along c, with a root mean square of 1.48.", "The resistivity times λ is 40.1 × 10⁻¹⁶ Ω m² in the ab plane and 192 along c, with a harmonic mean of 54.5.", "The mean plasma frequency is 1.47 eV for the majority spin and 0.19 eV for the minority spin, which add in squares. In these sums the two spins have 0.21 and 0.01 states per eV and atom, with root-mean-square velocities of 2.41 and 1.34 × 10⁵ m/s. With one relaxation time, the current's spin polarisation is 97%, in favour of the majority spin.", "In this method it has few carriers, whose number rests on a slight overlap of the bands, so these figures are only rough.", "The remaining notes are on the crystal's structure and ground state.", "The magnetic order is undecided, since the lowest states are too close to rank with confidence.", "The Re ions lie on a symmetry axis and, by a rough count from the net moment, may have their d level partly filled, and no run started from a Jahn–Teller distortion that alternates from ion to ion. So r²SCAN could have missed a gap that needs such a distortion, or an order of the orbitals or charges.", "Spin–orbit coupling takes the ground state's density of states at the Fermi level from 0.22 to 0.27 per eV per atom."]}, "run_times": {"this_property": ["r²SCAN single point with band energies, 5 runs (14 atoms, 784 k-points, spin-polarised): from 84 s (bands at 49 k-points) to 1.9 min (bands at 320 k-points) on 16 vCPUs (Intel Xeon), summing to 8.4 min.", "BoltzTraP2, band interpolation and Boltzmann transport, 3 runs (14 atoms): from 3 s (8 bands, 49 irreducible k-points) to 3 s (9 bands, 299 irreducible k-points) on 4 vCPUs, summing to 9 s.", "Together these used 2.3 vCPU-hours."]}}